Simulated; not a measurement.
{"series": "Na at the grain boundaries of Cu (fcc)", "what_changes": "the boundary", "about": "These values are gathered from the members' own records, and the series may have further members that aren't given here. A pair of members is compared in the methods that have both. The methods disagree on it if two put it in opposite orders, each by more than any stated margin, and it's otherwise too close to tell if one is within that margin. Signs are counted likewise. A percentage is null where the mean size is within the margin. Agreement between methods doesn't show that they're right.", "quantities": [{"quantity": "segregation energy, in eV: the guest's lowest form at the boundary less its lowest in the bulk, so negative where it's bound", "methods_and_checks": ["r²SCAN relaxations, from a learned potential's search, with the other methods as single points on those structures, scaled to their own lattices. They're at 0 K, with one guest in a small periodic cell. In our tests on 14 cases in metals, twice the area moved the lowest segregation energy by 0.04 eV on average (6% of the mean size, and at most 0.20 eV), and the change in the work of separation by 0.05 eV on average (5% of the mean size, and at most 0.39 eV). Harder searches on other potentials found a form over 0.05 eV lower, in the bulk or at the boundary, in none of 40 random cases, and on the faces in 1 of 40. This sort missed its lab check, of segregation energies in metals. Differences between guests' enthalpies in one metal were off by 0.43 eV, or 139% of their measured size. The median of three of our higher-energy boundaries stood for a polycrystal. Ours is the lowest site's energy at 0 K, while a measurement is made hot, and averages over many sites."], "members": [{"member": "Σ3 (111)[1-10] symmetric tilt boundary", "r²SCAN": 0.0, "PBEsol": 0.0, "RPBE": 0.0}, {"member": "Σ5 (310)[001] symmetric tilt boundary", "r²SCAN": -1.32, "PBEsol": -1.3, "RPBE": -1.2}], "agreement": {"margin": 0.05, "all methods": {"on_each_member's_sign": {"agree": 1, "disagree": 0, "too_close_to_tell": 1}, "on_each_pair's_order": {"agree": 1, "disagree": 0}}, "PBEsol against r²SCAN": {"on_each_member's_sign": {"agree": 1, "disagree": 0, "too_close_to_tell": 1}, "on_each_pair's_order": {"agree": 1, "disagree": 0}, "mean_difference": 0.01, "mean_absolute_difference_as_percent_of_the_mean_size": 1.5, "mean_absolute_difference_in_changes_between_members_as_percent_of_their_mean_size": 1.5}, "RPBE against r²SCAN": {"on_each_member's_sign": {"agree": 1, "disagree": 0, "too_close_to_tell": 1}, "on_each_pair's_order": {"agree": 1, "disagree": 0}, "mean_difference": 0.06, "mean_absolute_difference_as_percent_of_the_mean_size": 9.1, "mean_absolute_difference_in_changes_between_members_as_percent_of_their_mean_size": 9.1}}}, {"quantity": "change in the ideal work of separation, in eV for each guest, when the boundary is parted into two free faces, with the guest in its lowest form on or just under either face", "methods_and_checks": ["r²SCAN relaxations, from a learned potential's search, with the other methods as single points on those structures, scaled to their own lattices. They're at 0 K, with one guest in a small periodic cell. In our tests on 14 cases in metals, twice the area moved the lowest segregation energy by 0.04 eV on average (6% of the mean size, and at most 0.20 eV), and the change in the work of separation by 0.05 eV on average (5% of the mean size, and at most 0.39 eV). Harder searches on other potentials found a form over 0.05 eV lower, in the bulk or at the boundary, in none of 40 random cases, and on the faces in 1 of 40. This sort passed its lab check, of the sign of a guest's effect on cohesion in metals. Most of those measurements are loose, and the size of the change is unchecked."], "members": [{"member": "Σ3 (111)[1-10] symmetric tilt boundary", "r²SCAN": -2.59, "PBEsol": -2.69, "RPBE": -2.14}, {"member": "Σ5 (310)[001] symmetric tilt boundary", "r²SCAN": -1.46, "PBEsol": -1.58, "RPBE": -1.14}], "agreement": {"margin": 0.05, "all methods": {"on_each_member's_sign": {"agree": 2, "disagree": 0}, "on_each_pair's_order": {"agree": 1, "disagree": 0}}, "PBEsol against r²SCAN": {"on_each_member's_sign": {"agree": 2, "disagree": 0}, "on_each_pair's_order": {"agree": 1, "disagree": 0}, "mean_difference": -0.11, "mean_absolute_difference_as_percent_of_the_mean_size": 5.4, "mean_absolute_difference_in_changes_between_members_as_percent_of_their_mean_size": 1.8}, "RPBE against r²SCAN": {"on_each_member's_sign": {"agree": 2, "disagree": 0}, "on_each_pair's_order": {"agree": 1, "disagree": 0}, "mean_difference": 0.385, "mean_absolute_difference_as_percent_of_the_mean_size": 19.0, "mean_absolute_difference_in_changes_between_members_as_percent_of_their_mean_size": 11.5}}}]}